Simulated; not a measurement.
{"material": "P6/mmm TiB₂(0001) on Pnma Sb₂S₃(100)", "family": "metals on semiconductors and insulators", "design": {"substrate": "Sb2S3", "film": "TiB2", "fit": 1}, "method": "One abrupt interface between two stoichiometric slabs in vacuum, at 0 K, with the film strained to the substrate. Indices are on the axes of each space group's standard setting. Each crystal was relaxed beforehand in r²SCAN+rVV10 in VASP. The learned potential PET-MAD ranked its faces and endings, and with D3 chose the arrangement, and but for magnetic metals and some other magnets set the film's thinning and inner displacements and each slab's far face, which DFT holds as they are. r²SCAN+rVV10 in our DFT code (PAW, 480 eV, dipole correction) relaxed up to 6 Å on each side of the interface, and the same atoms of each slab alone, for up to three pairs of endings. The values are those of the pair with the highest work of separation less the cost of its two cuts, which is the potential's less what the bare slabs gain in DFT. Band edges are those of the unstrained bulk crystals in HSE06, plus any spin–orbit shift from r²SCAN in VASP, lined up by the atoms' potentials in each slab's middle, and followed to the interface along any field there.", "check_against_measurements": {"summary": "The barriers were compared with published measurements on 249 pairs, whatever face was measured and with a pair's two barriers related by its measured gap, and were 0.45 eV off for electrons and 0.53 for holes (root mean square), with the largest misses on wide gaps. Their differences between two substrates under one metal beat predicting none, though for electrons only narrowly without the gaps of over 5 eV, but those between two metals on one substrate didn't: they were 0.44 eV off against 0.38, though 70% of those measured at 0.2 eV or more had the right sign. The works were compared with those of 62 pairs, mostly from liquid drops on ceramics or glass and then raised by 28% (the median by which the solid metals' calculated surface energies exceed their liquids' measured surface tensions), and were 0.76 J/m² too high on average, most of all on nitrides, SiC and diamond, and their differences were worse than predicting none (1.04 against 0.54 J/m²). The dipole is unchecked. Where two metals' barriers were calculated to differ by 0.65 eV or more, the measured difference was typically a third of that, so a ranking of metals is the calculation's, and may not hold in real contacts. The 25 electron barriers that were calculated at 0.6 eV or less, with 1.5 eV or more for holes, were 0.5 eV too low on average. About a fifth of the library was added after this comparison: most of its magnets, ordered alloys and semimetals, every crystal of over 24 atoms, and those with Pr, Nd or a noble gas. Eleven electron barriers with those metals, seven of them Cr's, were then 0.77 eV off, or 0.43 without Cr on BN, which was 2.2 eV too low. Three more were stopped unfinished.", "properties": {"electron barrier": {"bar": "missed, with an error in a change of substrate of 0.63 eV, against a bar of 0.40 and 1.31 for predicting no change", "least_change_taken_as_resolved": "0.65 eV"}, "hole barrier": {"bar": "missed, with an error in a change of substrate of 0.80 eV, against a bar of 0.40 and 1.71 for predicting no change", "least_change_taken_as_resolved": "0.8 eV"}}, "failed": {"a barrier's change between two metals on one substrate": "an error of 0.44 eV, against a bar of 0.40 and 0.38 for predicting no change", "work of separation": "an error in a change of 1.04 J/m², against a bar of 0.45 and 0.54 for predicting no change"}}, "known_limit": "Against measurements of liquid metals on crystals with a gap, this method's works of separation did worse than predicting no change. They are those of ideal, clean faces, and can be many times the measured ones, above all on diamond, SiC and nitrides.", "warnings": ["Nothing tests how far the two crystals would react in time, or whether this interface could be grown. Other faces, endings or oxygen contents can give very different values."], "caution": "Some of these results are doubtful; see the notes after them.", "substrate": {"formula": "Sb2S3", "space_group": "Pnma", "lattice_lengths_A": [11.443, 3.839, 11.22], "face": "(100)", "cells_in_the_ending": 1, "outer_planes_before_relaxing": "S, SbS at 0.8 Å, SbS at 1.9 Å, SbS at 2.8 Å", "on_the_relaxed_bare_face": "each element's outermost atom lies at a depth of 0.0 Å for S and 0.7 Å for Sb", "hse06_gap_eV": 1.78, "r2scan_rvv10_gap_without_spin_orbit_coupling_eV": 1.47, "spin_orbit_coupling_included": true, "bare_ionisation_energy_eV": 5.78, "bare_electron_affinity_eV": 4.0}, "film": {"formula": "TiB2", "space_group": "P6/mmm", "lattice_lengths_A": [3.026, 3.026, 3.219], "face": "(0001)", "cells_in_the_ending": 1, "outer_planes_before_relaxing": "Ti, B₂ at 1.6 Å", "on_the_relaxed_bare_face": "each element's outermost atom lies at a depth of 0.0 Å for Ti and 1.5 Å for B", "note": "The lattice lengths are the unstrained crystal's, and the bare levels the strained film's.", "bare_work_function_eV": 4.87}, "fit": "11 cells of TiB₂(0001) on 2 of Sb₂S₃(100), with [5-4-10] along [010], in 86.1 Å² and 212 atoms; the film is strained by +3.8% and −4.9% in the plane and +0.5% along its normal", "values": {"electron_barrier_eV": 1.41, "hole_barrier_eV": 0.37, "work_of_separation_J_per_m2": 3.38, "shortest_distance_across_A": 2.33, "interface_dipole_eV": -0.54}, "standard_errors": {}, "definitions": {"electron_barrier_eV": "The substrate's conduction edge less the Fermi level.", "hole_barrier_eV": "The Fermi level less the substrate's valence edge.", "work_of_separation_J_per_m2": "The energy to part the interface into two relaxed slabs, with the film still strained.", "shortest_distance_across_A": "The shortest distance between an atom of the substrate and one of the film.", "interface_dipole_eV": "How far joining raises the film's levels against the substrate's, from where a common vacuum level puts them."}, "search": ["the learned potential PET-MAD, with D3's dispersion, relaxed 32 placings of 2 pairs of endings, and has a work of separation of 3.74 J/m² for this one", "Sb₂S₃ ends, before relaxing and in one cell of its face, in S, SbS at 0.8 Å, SbS at 1.9 Å, SbS at 2.8 Å", "TiB₂ ends, before relaxing and in one cell of its face, in Ti, B₂ at 1.6 Å"], "other_endings": [], "bonding": "shortest distance across 2.33 Å (Ti–S, the film's atom first); contacts within 1.17 times their covalent radii and 0.7 Å of both atoms' shortest: Ti–S 13.9 per nm² at 2.33–2.57 Å, Ti–Sb 7.0 per nm² at 2.65–2.77 Å", "structure": {"cell_A": [[7.678, 0.0, 0.0], [0.0, 11.22, 0.0], [0.0, 0.0, 50.4]], "symbols": "S Sb S S Sb Sb S S Sb S S Sb S S Sb Sb S S Sb S S Sb S S Sb Sb S S Sb S S Sb S S Sb Sb S S Sb S S Sb S S Sb Sb S S Sb S S Sb S S Sb Sb S S Sb S S Sb S S Sb Sb S S Sb S S Sb S S Sb Sb S S Sb S B B Ti B B Ti B B Ti B B Ti B B Ti B B Ti B B Ti B B Ti B B Ti B B Ti B B Ti B B Ti B B Ti B B Ti B B Ti B B Ti B B Ti B B Ti B B Ti B B Ti B B Ti B B Ti B B Ti B B Ti B B Ti B B Ti B B Ti B B Ti B B Ti B B Ti B B Ti B B Ti B B Ti B B Ti B B Ti B B Ti B B Ti B B Ti B B Ti B B Ti B B Ti B B Ti B B Ti B B Ti", "substrate_atoms": 80, "positions_from_the_learned_potential_A": [[0.95, 2.08, 7.56], [2.87, 0.43, 8.25], [2.87, 4.95, 8.3], [0.96, 9.77, 9.38], [0.95, 3.83, 9.49], [2.87, 7.6, 10.24], [2.87, 1.31, 10.52], [0.95, 6.25, 11.27], [0.95, 10.8, 11.61], [2.87, 9.02, 12.29], [0.96, 3.47, 13.29], [2.88, 5.22, 13.94], [2.88, 0.68, 14.22], [0.96, 6.98, 15.06], [0.96, 1.95, 15.31], [2.88, 9.27, 15.97], [2.88, 4.24, 16.21], [0.96, 10.54, 17.06], [0.96, 6.0, 17.33], [2.88, 7.75, 17.98], [0.96, 2.14, 19.01], [2.88, 0.39, 19.67], [2.88, 4.93, 19.94], [0.96, 9.85, 20.79], [0.96, 3.66, 21.03], [2.88, 7.56, 21.69], [2.88, 1.37, 21.93], [0.96, 6.29, 22.78], [0.96, 10.83, 23.05], [2.88, 9.08, 23.7], [0.96, 3.39, 24.6], [2.98, 5.71, 25.71], [2.81, 0.62, 25.55], [1.4, 7.43, 26.89], [0.86, 1.89, 26.58], [3.3, 8.88, 27.13], [2.82, 4.01, 27.51], [1.27, 2.26, 30.03], [0.7, 5.57, 29.5], [3.35, 9.0, 29.96], [4.79, 2.08, 7.56], [6.71, 0.43, 8.25], [6.71, 4.95, 8.3], [4.79, 9.77, 9.38], [4.79, 3.83, 9.49], [6.71, 7.6, 10.24], [6.71, 1.31, 10.52], [4.79, 6.25, 11.27], [4.79, 10.8, 11.61], [6.71, 9.02, 12.29], [4.8, 3.47, 13.29], [6.72, 5.22, 13.94], [6.72, 0.68, 14.22], [4.8, 6.98, 15.06], [4.8, 1.95, 15.31], [6.72, 9.27, 15.97], [6.72, 4.24, 16.21], [4.8, 10.54, 17.06], [4.8, 6.0, 17.33], [6.72, 7.75, 17.98], [4.8, 2.14, 19.01], [6.72, 0.39, 19.67], [6.72, 4.93, 19.94], [4.8, 9.85, 20.79], [4.8, 3.66, 21.03], [6.72, 7.56, 21.69], [6.72, 1.37, 21.93], [4.8, 6.29, 22.78], [4.8, 10.83, 23.05], [6.72, 9.08, 23.7], [4.79, 3.49, 24.6], [6.76, 4.88, 25.27], [6.65, 0.47, 25.75], [4.83, 6.98, 26.9], [4.8, 2.0, 26.61], [0.47, 10.5, 29.43], [6.61, 3.88, 27.5], [4.46, 1.22, 29.96], [3.92, 5.15, 29.49], [6.36, 8.01, 30.01], [6.9, 4.98, 42.84], [5.74, 6.34, 42.84], [5.28, 4.64, 41.32], [6.9, 4.99, 39.68], [5.75, 6.35, 39.68], [5.28, 4.65, 38.07], [6.9, 4.99, 36.46], [5.75, 6.35, 36.45], [5.27, 4.64, 34.85], [6.9, 4.99, 33.28], [5.74, 6.35, 33.26], [5.34, 4.65, 31.7], [1.32, 7.02, 42.84], [0.16, 8.38, 42.84], [7.37, 6.68, 41.32], [1.31, 7.03, 39.68], [0.17, 8.39, 39.68], [7.37, 6.69, 38.07], [1.31, 7.03, 36.46], [0.17, 8.39, 36.45], [7.37, 6.69, 34.86], [1.31, 7.03, 33.26], [0.16, 8.39, 33.26], [7.35, 6.7, 31.75], [4.11, 6.0, 42.84], [2.95, 7.36, 42.84], [2.49, 5.66, 41.32], [4.11, 6.01, 39.68], [2.96, 7.37, 39.68], [2.49, 5.67, 38.07], [4.11, 6.01, 36.46], [2.96, 7.37, 36.45], [2.49, 5.67, 34.85], [4.1, 6.0, 33.24], [2.96, 7.37, 33.22], [2.44, 5.66, 31.72], [0.62, 10.08, 42.84], [7.14, 0.22, 42.84], [6.67, 9.74, 41.32], [0.62, 10.09, 39.68], [7.15, 0.23, 39.68], [6.68, 9.75, 38.07], [0.62, 10.09, 36.46], [7.15, 0.23, 36.45], [6.66, 9.75, 34.85], [0.61, 10.08, 33.27], [7.14, 0.23, 33.26], [6.71, 9.71, 31.69], [3.41, 9.06, 42.84], [2.25, 10.42, 42.84], [1.79, 8.72, 41.32], [3.41, 9.07, 39.68], [2.26, 10.43, 39.68], [1.79, 8.73, 38.07], [3.41, 9.07, 36.46], [2.26, 10.43, 36.45], [1.79, 8.73, 34.85], [3.4, 9.06, 33.23], [2.26, 10.43, 33.23], [1.75, 8.74, 31.67], [6.2, 8.04, 42.84], [5.05, 9.4, 42.84], [4.58, 7.7, 41.32], [6.2, 8.05, 39.68], [5.05, 9.41, 39.68], [4.58, 7.71, 38.07], [6.2, 8.05, 36.46], [5.06, 9.41, 36.45], [4.57, 7.71, 34.85], [6.19, 8.05, 33.27], [5.04, 9.41, 33.21], [4.58, 7.71, 31.63], [7.6, 1.92, 42.84], [6.44, 3.28, 42.84], [5.98, 1.58, 41.32], [7.6, 1.93, 39.68], [6.45, 3.29, 39.68], [5.98, 1.59, 38.07], [7.6, 1.93, 36.46], [6.45, 3.29, 36.45], [5.97, 1.58, 34.84], [7.61, 1.93, 33.26], [6.45, 3.29, 33.25], [6.01, 1.57, 31.67], [2.71, 0.9, 42.84], [1.56, 2.26, 42.84], [1.09, 0.56, 41.32], [2.71, 0.91, 39.68], [1.56, 2.27, 39.68], [1.09, 0.57, 38.07], [2.71, 0.91, 36.46], [1.57, 2.27, 36.45], [1.1, 0.57, 34.85], [2.72, 0.91, 33.21], [1.57, 2.27, 33.27], [1.06, 0.58, 31.74], [5.51, 11.1, 42.84], [4.35, 1.24, 42.84], [3.88, 10.76, 41.32], [5.5, 11.11, 39.68], [4.36, 1.25, 39.68], [3.88, 10.77, 38.07], [5.5, 11.11, 36.46], [4.36, 1.25, 36.45], [3.88, 10.77, 34.83], [5.49, 11.11, 33.21], [4.36, 1.25, 33.23], [3.85, 10.76, 31.6], [2.02, 3.96, 42.84], [0.86, 5.32, 42.84], [0.39, 3.62, 41.32], [2.01, 3.97, 39.68], [0.87, 5.33, 39.68], [0.39, 3.63, 38.07], [2.01, 3.97, 36.46], [0.87, 5.33, 36.45], [0.4, 3.63, 34.86], [2.01, 3.96, 33.23], [0.87, 5.33, 33.29], [0.39, 3.64, 31.72], [4.81, 2.94, 42.84], [3.65, 4.3, 42.84], [3.18, 2.6, 41.32], [4.8, 2.95, 39.68], [3.66, 4.31, 39.68], [3.19, 2.61, 38.07], [4.8, 2.95, 36.46], [3.66, 4.31, 36.45], [3.19, 2.61, 34.84], [4.81, 2.94, 33.21], [3.66, 4.3, 33.23], [3.19, 2.6, 31.59]], "relaxed_positions_A": [[0.95, 2.08, 7.56], [2.87, 0.43, 8.25], [2.87, 4.95, 8.3], [0.96, 9.77, 9.38], [0.95, 3.83, 9.49], [2.87, 7.6, 10.24], [2.87, 1.31, 10.52], [0.95, 6.25, 11.27], [0.95, 10.8, 11.61], [2.87, 9.02, 12.29], [0.96, 3.47, 13.29], [2.88, 5.22, 13.94], [2.88, 0.68, 14.22], [0.96, 6.98, 15.06], [0.96, 1.95, 15.31], [2.88, 9.27, 15.97], [2.88, 4.24, 16.21], [0.96, 10.54, 17.06], [0.96, 6.0, 17.33], [2.88, 7.75, 17.98], [0.96, 2.14, 19.01], [2.88, 0.39, 19.67], [2.88, 4.93, 19.94], [0.96, 9.85, 20.79], [0.96, 3.66, 21.03], [2.88, 7.56, 21.69], [2.88, 1.37, 21.93], [0.96, 6.29, 22.78], [0.96, 10.83, 23.05], [2.88, 9.08, 23.7], [0.93, 3.25, 24.67], [2.99, 5.77, 25.66], [2.78, 0.51, 25.61], [1.51, 7.66, 26.78], [0.79, 1.77, 26.66], [3.49, 8.97, 26.99], [2.73, 4.08, 27.51], [1.18, 2.3, 30.01], [0.9, 5.88, 29.44], [3.39, 9.08, 29.96], [4.79, 2.08, 7.56], [6.71, 0.43, 8.25], [6.71, 4.95, 8.3], [4.79, 9.77, 9.38], [4.79, 3.83, 9.49], [6.71, 7.6, 10.24], [6.71, 1.31, 10.52], [4.79, 6.25, 11.27], [4.79, 10.8, 11.61], [6.71, 9.02, 12.29], [4.8, 3.47, 13.29], [6.72, 5.22, 13.94], [6.72, 0.68, 14.22], [4.8, 6.98, 15.06], [4.8, 1.95, 15.31], [6.72, 9.27, 15.97], [6.72, 4.24, 16.21], [4.8, 10.54, 17.06], [4.8, 6.0, 17.33], [6.72, 7.75, 17.98], [4.8, 2.14, 19.01], [6.72, 0.39, 19.67], [6.72, 4.93, 19.94], [4.8, 9.85, 20.79], [4.8, 3.66, 21.03], [6.72, 7.56, 21.69], [6.72, 1.37, 21.93], [4.8, 6.29, 22.78], [4.8, 10.83, 23.05], [6.72, 9.08, 23.7], [4.76, 3.46, 24.64], [6.77, 4.77, 25.35], [6.54, 0.4, 25.85], [4.86, 6.92, 26.83], [4.74, 1.96, 26.66], [0.34, 10.5, 29.45], [6.63, 3.8, 27.58], [4.41, 1.19, 29.95], [3.88, 5.04, 29.49], [6.34, 7.9, 29.98], [6.88, 5.03, 42.87], [5.72, 6.39, 42.87], [5.26, 4.69, 41.35], [6.88, 5.03, 39.71], [5.73, 6.39, 39.71], [5.26, 4.69, 38.1], [6.88, 5.03, 36.48], [5.73, 6.39, 36.48], [5.25, 4.69, 34.86], [6.88, 5.03, 33.27], [5.72, 6.39, 33.27], [5.26, 4.7, 31.73], [1.29, 7.07, 42.87], [0.14, 8.43, 42.87], [7.35, 6.73, 41.35], [1.29, 7.07, 39.71], [0.15, 8.43, 39.71], [7.35, 6.73, 38.1], [1.29, 7.07, 36.48], [0.15, 8.43, 36.48], [7.35, 6.73, 34.88], [1.29, 7.07, 33.29], [0.14, 8.43, 33.26], [7.35, 6.72, 31.76], [4.09, 6.05, 42.87], [2.93, 7.41, 42.87], [2.46, 5.71, 41.35], [4.08, 6.05, 39.71], [2.94, 7.41, 39.71], [2.46, 5.71, 38.1], [4.08, 6.05, 36.48], [2.94, 7.41, 36.48], [2.47, 5.71, 34.87], [4.08, 6.05, 33.26], [2.94, 7.41, 33.23], [2.43, 5.74, 31.73], [0.6, 10.13, 42.87], [7.12, 0.27, 42.87], [6.65, 9.79, 41.35], [0.59, 10.13, 39.71], [7.13, 0.27, 39.71], [6.65, 9.79, 38.1], [0.59, 10.13, 36.48], [7.13, 0.27, 36.48], [6.65, 9.79, 34.87], [0.59, 10.13, 33.26], [7.12, 0.27, 33.25], [6.68, 9.71, 31.69], [3.39, 9.11, 42.87], [2.23, 10.47, 42.87], [1.77, 8.77, 41.35], [3.39, 9.11, 39.71], [2.24, 10.47, 39.71], [1.77, 8.77, 38.1], [3.39, 9.11, 36.48], [2.24, 10.47, 36.48], [1.77, 8.77, 34.87], [3.38, 9.11, 33.25], [2.24, 10.47, 33.23], [1.77, 8.78, 31.65], [6.18, 8.09, 42.87], [5.02, 9.45, 42.87], [4.56, 7.75, 41.35], [6.18, 8.09, 39.71], [5.03, 9.45, 39.71], [4.56, 7.75, 38.1], [6.18, 8.09, 36.48], [5.03, 9.45, 36.48], [4.55, 7.76, 34.87], [6.17, 8.09, 33.28], [5.02, 9.45, 33.22], [4.57, 7.77, 31.64], [7.58, 1.97, 42.87], [6.42, 3.33, 42.87], [5.95, 1.63, 41.35], [7.57, 1.97, 39.71], [6.43, 3.33, 39.71], [5.95, 1.63, 38.1], [7.57, 1.97, 36.48], [6.43, 3.33, 36.48], [5.95, 1.63, 34.86], [7.58, 1.97, 33.24], [6.43, 3.33, 33.24], [5.96, 1.63, 31.64], [2.69, 0.95, 42.87], [1.53, 2.31, 42.87], [1.07, 0.61, 41.35], [2.69, 0.95, 39.71], [1.54, 2.31, 39.71], [1.07, 0.61, 38.1], [2.69, 0.95, 36.48], [1.54, 2.31, 36.48], [1.07, 0.61, 34.86], [2.7, 0.96, 33.23], [1.55, 2.32, 33.26], [1.06, 0.63, 31.72], [5.48, 11.15, 42.87], [4.33, 1.29, 42.87], [3.86, 10.81, 41.35], [5.48, 11.15, 39.71], [4.33, 1.29, 39.71], [3.86, 10.81, 38.1], [5.48, 11.15, 36.48], [4.33, 1.29, 36.48], [3.86, 10.81, 34.86], [5.48, 11.15, 33.21], [4.34, 1.3, 33.24], [3.83, 10.81, 31.62], [1.99, 4.01, 42.87], [0.84, 5.37, 42.87], [0.37, 3.67, 41.35], [1.99, 4.01, 39.71], [0.84, 5.37, 39.71], [0.37, 3.67, 38.1], [1.99, 4.01, 36.48], [0.85, 5.37, 36.48], [0.37, 3.66, 34.87], [1.99, 4.01, 33.24], [0.84, 5.38, 33.29], [0.39, 3.71, 31.69], [4.78, 2.99, 42.87], [3.63, 4.35, 42.87], [3.16, 2.65, 41.35], [4.78, 2.99, 39.71], [3.64, 4.35, 39.71], [3.16, 2.65, 38.1], [4.78, 2.99, 36.48], [3.64, 4.35, 36.48], [3.17, 2.65, 34.87], [4.78, 2.99, 33.22], [3.64, 4.35, 33.25], [3.16, 2.64, 31.61]], "largest_force_eV_per_A": 0.068}, "notes_on_the_results": {"warnings": ["The joined cell has rearranged, moving an atom of S in Sb₂S₃ by 3.3 Å, and another search could end elsewhere.", "The crystals have begun to react or mix, and the values include that. These atoms have lost at least half of their shortest bonds to their own crystal, and are bonded to the other: 3 S of Sb₂S₃ (from Sb to Ti) and 2 Sb of Sb₂S₃ (from S to Ti)."]}, "run_times": ["structure search with the learned potential PET-MAD and D3 (212 atoms): 436 s on 16 vCPUs (Intel Xeon).", "r²SCAN+rVV10 potentials and edges of a bulk crystal in our DFT code (20 atoms): 6 s on 16 vCPUs (AMD EPYC).", "HSE06 band edges of a bulk crystal in our DFT code (20 atoms): 18 s on 16 vCPUs (AMD EPYC).", "r²SCAN+rVV10 relaxation of a slab in our DFT code, 3 runs (80 to 212 atoms): 52 to 1,510 s each on 16 vCPUs (AMD EPYC, Intel Xeon).", "r²SCAN+rVV10 single point of a slab in our DFT code, 3 runs (80 to 212 atoms): 35 to 456 s each on 16 vCPUs (AMD EPYC)."]}